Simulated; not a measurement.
{"series": "Zn at the grain boundaries of Mo (bcc)", "what_changes": "the boundary", "about": "These values are gathered from the members' own records, and the series may have further members that aren't given here. A pair of members is compared in the methods that have both. The methods disagree on it if two put it in opposite orders, each by more than any stated margin, and it's otherwise too close to tell if one is within that margin. Signs are counted likewise. A percentage is null where the mean size is within the margin. Agreement between methods doesn't show that they're right.", "quantities": [{"quantity": "segregation energy, in eV: the guest's lowest form at the boundary less its lowest in the bulk, so negative where it's bound", "methods_and_checks": ["r²SCAN relaxations, from a learned potential's search, with the other methods as single points on those structures, scaled to their own lattices. They're at 0 K, with one guest in a small periodic cell. In our tests on 14 cases in metals, twice the area moved the lowest segregation energy by 0.04 eV on average (6% of the mean size, and at most 0.20 eV), and the change in the work of separation by 0.05 eV on average (5% of the mean size, and at most 0.39 eV). Harder searches on other potentials found a form over 0.05 eV lower, in the bulk or at the boundary, in none of 40 random cases, and on the faces in 1 of 40. This sort missed its lab check, of segregation energies in metals. Differences between guests' enthalpies in one metal were off by 0.43 eV, or 139% of their measured size. The median of three of our higher-energy boundaries stood for a polycrystal. Ours is the lowest site's energy at 0 K, while a measurement is made hot, and averages over many sites."], "members": [{"member": "Σ3 (112)[1-10] symmetric tilt boundary", "r²SCAN": -0.2, "PBEsol": -0.16, "RPBE": -0.16}, {"member": "Σ3 (110) twist boundary", "r²SCAN": -0.15, "PBEsol": -0.12, "RPBE": -0.12}, {"member": "Σ5 (310)[001] symmetric tilt boundary", "r²SCAN": -0.36, "PBEsol": -0.3, "RPBE": -0.3}, {"member": "Σ13 (431)[-111] symmetric tilt boundary", "r²SCAN": -0.43, "PBEsol": -0.38, "RPBE": -0.33}, {"member": "Σ11 (332)[1-10] symmetric tilt boundary", "r²SCAN": -0.66, "PBEsol": -0.51, "RPBE": -0.48}, {"member": "Σ13 (510)[001] symmetric tilt boundary", "r²SCAN": -0.65, "PBEsol": -0.57, "RPBE": -0.52}, {"member": "Σ7 (321)[-111] symmetric tilt boundary", "r²SCAN": -0.7, "PBEsol": -0.63, "RPBE": -0.56}, {"member": "Σ3 (111)[1-10] symmetric tilt boundary", "r²SCAN": -0.61, "PBEsol": -0.51, "RPBE": -0.46}, {"member": "Σ11 (113)[1-10] symmetric tilt boundary", "r²SCAN": -0.72, "PBEsol": -0.58, "RPBE": -0.54}, {"member": "Σ17 (530)[001] symmetric tilt boundary", "r²SCAN": -0.55, "PBEsol": -0.43, "RPBE": -0.43}, {"member": "Σ9 (114)[1-10] symmetric tilt boundary", "r²SCAN": -0.73, "PBEsol": -0.66, "RPBE": -0.56}, {"member": "Σ19 (116)[1-10] symmetric tilt boundary", "r²SCAN": -1.02, "PBEsol": -0.96, "RPBE": -0.84}, {"member": "Σ5 (210)[001] symmetric tilt boundary", "r²SCAN": -0.63, "PBEsol": -0.56, "RPBE": -0.52}, {"member": "Σ9 (221)[1-10] symmetric tilt boundary", "r²SCAN": -1.03, "PBEsol": -0.87, "RPBE": -0.82}, {"member": "Σ5 (001) twist boundary", "r²SCAN": -0.56, "PBEsol": -0.48, "RPBE": -0.45}], "agreement": {"margin": 0.05, "all methods": {"on_each_member's_sign": {"agree": 15, "disagree": 0}, "on_each_pair's_order": {"agree": 80, "disagree": 0, "too_close_to_tell": 25}}, "PBEsol against r²SCAN": {"on_each_member's_sign": {"agree": 15, "disagree": 0}, "on_each_pair's_order": {"agree": 86, "disagree": 0, "too_close_to_tell": 19}, "mean_difference": 0.0853, "mean_absolute_difference_as_percent_of_the_mean_size": 14.2, "mean_absolute_difference_in_changes_between_members_as_percent_of_their_mean_size": 16.3}, "RPBE against r²SCAN": {"on_each_member's_sign": {"agree": 15, "disagree": 0}, "on_each_pair's_order": {"agree": 81, "disagree": 0, "too_close_to_tell": 24}, "mean_difference": 0.127, "mean_absolute_difference_as_percent_of_the_mean_size": 21.2, "mean_absolute_difference_in_changes_between_members_as_percent_of_their_mean_size": 22.3}}}, {"quantity": "change in the ideal work of separation, in eV for each guest, when the boundary is parted into two free faces, with the guest in its lowest form on or just under either face", "methods_and_checks": ["r²SCAN relaxations, from a learned potential's search, with the other methods as single points on those structures, scaled to their own lattices. They're at 0 K, with one guest in a small periodic cell. In our tests on 14 cases in metals, twice the area moved the lowest segregation energy by 0.04 eV on average (6% of the mean size, and at most 0.20 eV), and the change in the work of separation by 0.05 eV on average (5% of the mean size, and at most 0.39 eV). Harder searches on other potentials found a form over 0.05 eV lower, in the bulk or at the boundary, in none of 40 random cases, and on the faces in 1 of 40. This sort passed its lab check, of the sign of a guest's effect on cohesion in metals. Most of those measurements are loose, and the size of the change is unchecked."], "members": [{"member": "Σ3 (112)[1-10] symmetric tilt boundary", "r²SCAN": -1.0, "PBEsol": -1.04, "RPBE": -1.02}, {"member": "Σ3 (110) twist boundary", "r²SCAN": -0.88, "PBEsol": -0.9, "RPBE": -0.92}, {"member": "Σ5 (310)[001] symmetric tilt boundary", "r²SCAN": -1.39, "PBEsol": -1.42, "RPBE": -1.41}, {"member": "Σ13 (431)[-111] symmetric tilt boundary", "r²SCAN": -0.97, "PBEsol": -1.0, "RPBE": -1.04}, {"member": "Σ11 (332)[1-10] symmetric tilt boundary", "r²SCAN": -0.77, "PBEsol": -0.94, "RPBE": -0.93}, {"member": "Σ13 (510)[001] symmetric tilt boundary", "r²SCAN": -1.25, "PBEsol": -1.23, "RPBE": -1.27}, {"member": "Σ7 (321)[-111] symmetric tilt boundary", "r²SCAN": -0.7, "PBEsol": -0.75, "RPBE": -0.81}, {"member": "Σ3 (111)[1-10] symmetric tilt boundary", "r²SCAN": -0.77, "PBEsol": -0.82, "RPBE": -0.92}, {"member": "Σ11 (113)[1-10] symmetric tilt boundary", "r²SCAN": -0.88, "PBEsol": -1.01, "RPBE": -1.03}, {"member": "Σ17 (530)[001] symmetric tilt boundary", "r²SCAN": -1.23, "PBEsol": -1.33, "RPBE": -1.33}, {"member": "Σ9 (114)[1-10] symmetric tilt boundary", "r²SCAN": -1.08, "PBEsol": -1.12, "RPBE": -1.21}, {"member": "Σ19 (116)[1-10] symmetric tilt boundary", "r²SCAN": -0.82, "PBEsol": -0.82, "RPBE": -0.93}, {"member": "Σ5 (210)[001] symmetric tilt boundary", "r²SCAN": -1.23, "PBEsol": -1.3, "RPBE": -1.32}, {"member": "Σ9 (221)[1-10] symmetric tilt boundary", "r²SCAN": -0.58, "PBEsol": -0.78, "RPBE": -0.79}, {"member": "Σ5 (001) twist boundary", "note": "The host's moves on the faces count from a stored cell, which moves by up to 0.5 Å with no guest.", "r²SCAN": -1.13, "PBEsol": -1.27, "RPBE": -1.25}], "agreement": {"margin": 0.05, "all methods": {"on_each_member's_sign": {"agree": 15, "disagree": 0}, "on_each_pair's_order": {"agree": 86, "disagree": 0, "too_close_to_tell": 19}}, "PBEsol against r²SCAN": {"on_each_member's_sign": {"agree": 15, "disagree": 0}, "on_each_pair's_order": {"agree": 88, "disagree": 0, "too_close_to_tell": 17}, "mean_difference": -0.07, "mean_absolute_difference_as_percent_of_the_mean_size": 7.4, "mean_absolute_difference_in_changes_between_members_as_percent_of_their_mean_size": 26.4}, "RPBE against r²SCAN": {"on_each_member's_sign": {"agree": 15, "disagree": 0}, "on_each_pair's_order": {"agree": 89, "disagree": 0, "too_close_to_tell": 16}, "mean_difference": -0.1, "mean_absolute_difference_as_percent_of_the_mean_size": 10.2, "mean_absolute_difference_in_changes_between_members_as_percent_of_their_mean_size": 24.1}}}]}